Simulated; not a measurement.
{"formula": "Ni5InSe", "space_group": "P4/mmm", "property": "plasma frequency and Fermi velocity", "method": {"name": "r²SCAN", "program": "The DFT code and BoltzTraP2 26.3.1", "known_error": "In our tests on 28 metals, its plasma frequencies missed the measured ones by 13% in the median and were mostly too high, most of all in the magnets Fe and FeSn, at 1.7 and 2.6 times the measured."}, "notes": ["BoltzTraP2 interpolated the bands from 525 irreducible k-points. The sums over the Fermi surface are at 300 K, without spin–orbit coupling. The plasma frequency is Drude's, unscreened. All electrons are taken to have one mean free path λ, which isn't calculated. Correlations that make electrons heavier are left out."], "structure": {"cell": {"a": 3.719, "c": 6.561}, "sites": [["Ni", "1a", 0, 0, 0], ["Ni", "4i", 0, 0.5, 0.282], ["In", "1c", 0.5, 0.5, 0], ["Se", "1b", 0, 0, 0.5]], "relaxed_in": "r²SCAN", "starting_structure": "a guess, made by putting other elements into another crystal's structure, and relaxing or resizing it with learned potentials"}, "values": {"plasma_frequency_eV": 2.99, "rms_fermi_velocity_1e5_m_per_s": 2.72, "resistivity_times_mean_free_path_1e-16_ohm_m2": 16.5, "lowest_plasma_frequency_eV": 2.93, "highest_plasma_frequency_eV": 3.12, "resistivity_times_mean_free_path_along_best_axis_1e-16_ohm_m2": 16.4, "resistivity_times_mean_free_path_along_worst_axis_1e-16_ohm_m2": 17.0}, "ground_state": {"method": "r²SCAN", "program": "dft", "energy_above_hull_meV_per_atom": 118, "magnetic_order": "none"}, "notes_on_the_results": {"notes": ["The plasma frequency is 2.93 eV in the ab plane and 3.12 along c, with a root mean square of 2.99. On their own k-mesh, these sums have 0.60 states per eV and atom at the Fermi level.", "The resistivity times λ is 16.4 × 10⁻¹⁶ Ω m² in the ab plane and 17.0 along c, with a harmonic mean of 16.5."]}, "run_times": {"this_property": ["r²SCAN single point with band energies, 4 runs (7 atoms, 486 k-points): from 10 s (bands at 90 k-points) to 18 s (bands at 320 k-points) on 4 vCPUs (AMD EPYC), summing to 58 s.", "r²SCAN single point with band energies (7 atoms, 486 k-points, bands at 525 k-points): 13 s on 16 vCPUs (Intel Xeon).", "BoltzTraP2, band interpolation and Boltzmann transport, 3 runs (7 atoms, 7 bands): from 6 s (90 irreducible k-points) to 7 s (525 irreducible k-points) on 4 vCPUs, summing to 20 s.", "Together these used 8.7 vCPU-minutes."]}}